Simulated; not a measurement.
{"series": "N₂ molecules in amorphous In–Ga–Zn oxides with In:Zn = 1:2", "what_changes": "Ga's share of the cations, and the rate of cooling where the members' names differ in it", "about": "These values are gathered from the members' own records, and the series may have further members that aren't given here. A pair of members is compared in the methods that have both. The methods disagree on it if two put it in opposite orders, each by more than any stated margin, and it's otherwise too close to tell if one is within that margin. Signs are counted likewise. A percentage is null where the mean size is within the margin. Agreement between methods doesn't show that they're right.", "quantities": [{"quantity": "the mean over sites of the barrier of the lowest hop found at charge 0 (N₂ moves to another place), in eV", "methods_and_checks": ["Plane-wave PAW DFT in our DFT code, in periodic amorphous cells of about 72 metal atoms that a learned potential quenched and r²SCAN relaxed. r²SCAN found the structures, and the hybrids are single points there. DD-PBE0 has 1/ε∞ of exact exchange, and HISS is a double range-separated hybrid. Each site is an O that was chosen beside its cell's widest void. \"HSE06, relaxed\" is no single point, but has each structure converged again in HSE06. At each charge DFT relaxed starting structures about the site. Where a first round of those gave a form of the wanted sort, with an even number of electrons, a learned potential proposed more. The lowest form of that sort was taken, which needn't be the lowest in the cell. Where hops were searched, it then settled, step by step, into any lower minimum that it reaches with its charge kept, either over less than 0.2 eV or, if that minimum is no hop away, by a way no higher than its lowest hop. The film wasn't annealed about it. Only whole, neutral N₂ was searched. The first starts lay within about 3.5 Å of the chosen O, and were followed wherever they relaxed to. No dispersion correction was added, which would lower a molecule's energy in the film. Its turning and rattling are treated as harmonic vibrations, which is crude in a wide void. A hop moves the defect by over 1.5 Å, or changes which anions are bonded to each other. It keeps its charge all the way, and in r²SCAN has a barrier back of at least 0.15 eV. Ways on which the charge leaves for a band weren't aimed at, and don't count. A hop may only cross the void that it's in, and leaving that can take several times as much, so the lowest doesn't show how mobile it is. It starts beside its cell's widest void, so the barriers to leaving that are probably higher than those between narrower places. A hop's barrier is r²SCAN's highest saddle over the start, with no zero-point energy or correction for images. Where it has several, those within 0.1 eV of that one were tested too, and some lower ones, as where its prefactor is large. Its rate adds the waiting time over any of them that lengthens the wait by a quarter or more in some method. An untested one may still be the slowest. A rate is along that one way, and counts no time in any minimum but the start. A hop's end may fall further. A single hop may be undone, so these aren't the activation energies of diffusion. A hop is a site's lowest of its sort in r²SCAN, even where the defect would sooner ionise. A site has no value where none of that sort was converged, and may have none where its search suggests a lower one, so those that have one needn't be typical. Nor has it one in a method in which the hop is shallow, with a filled level at its start or a counted saddle over the conduction edge or within 0.3 eV of it. Of a site's hops that end with the same sort of bonds among anions, only the lowest counts, and none does where a lower way was left unjoined. Two sites that lead to one form and hop count once. The methods share their sites, so they can agree on a difference that is only the sites' scatter. At 14 sites of seven such defects in two compositions, r²SCAN's search was repeated with about twice the starts and paths. Two, of F and Cl in an O's place, found lower starts and hadn't ended. Of the others' 14 lowest barriers, eight stayed within 0.05 eV, and six fell, by 3 to 23%, so a lower hop is often missed. Converged again in cells four times as large, in r²SCAN at the lower cutoff, 13 barriers moved by 0.06 eV (root mean square; 4% of their mean), and one of them by about 20%. Another, which moves 26 atoms, didn't converge there. At the same structures, 94 r²SCAN barriers, none of them O₂'s, differed in VASP by 0.05 eV (root mean square; 4% of their mean), and the oxide ion's by 9%. Against the RPA at the same structures, 131 barriers of F, Cl, N₂ and the oxide ion differed by 8% in r²SCAN, 4% in HSE06, 5% in DD-PBE0 and 14% in HISS (root mean squares, over their mean of 1.3 eV). These defects' prefactors weren't tested, and nor was the harmonic approximation. We know of no measured barrier or rate that is surely this defect's, so these values are unchecked."], "members": [{"member": "In:Ga:Zn = 1:0:2, cooled at 10 K/ps", "note": "Over 7 of 7 sites, with a standard error of about 0.28.", "r²SCAN": 1.66, "HSE06": 1.69, "DD-PBE0": 1.69, "HISS": 1.77, "HSE06, relaxed": 1.69}, {"member": "In:Ga:Zn = 1:1:2, cooled at 30 K/ps", "note": "Over 8 of 8 sites, with a standard error of about 0.22.", "r²SCAN": 1.87, "HSE06": 1.97, "DD-PBE0": 1.97, "HISS": 2.04, "HSE06, relaxed": 1.96}, {"member": "In:Ga:Zn = 1:3:2, cooled at 10 K/ps", "note": "Over 8 of 8 sites, with a standard error of about 0.32.", "r²SCAN": 1.7, "HSE06": 1.76, "DD-PBE0": 1.77, "HISS": 1.82}], "agreement": {"margin": 0.46, "all methods": {"on_each_member's_sign": {"agree": 3, "disagree": 0}, "on_each_pair's_order": {"agree": 0, "disagree": 0, "too_close_to_tell": 3}}, "HSE06 against r²SCAN": {"on_each_member's_sign": {"agree": 3, "disagree": 0}, "on_each_pair's_order": {"agree": 0, "disagree": 0, "too_close_to_tell": 3}, "mean_difference": 0.0633, "mean_absolute_difference_as_percent_of_the_mean_size": 3.6, "mean_absolute_difference_in_changes_between_members_as_percent_of_their_mean_size": null}, "DD-PBE0 against r²SCAN": {"on_each_member's_sign": {"agree": 3, "disagree": 0}, "on_each_pair's_order": {"agree": 0, "disagree": 0, "too_close_to_tell": 3}, "mean_difference": 0.0667, "mean_absolute_difference_as_percent_of_the_mean_size": 3.8, "mean_absolute_difference_in_changes_between_members_as_percent_of_their_mean_size": null}, "HISS against r²SCAN": {"on_each_member's_sign": {"agree": 3, "disagree": 0}, "on_each_pair's_order": {"agree": 0, "disagree": 0, "too_close_to_tell": 3}, "mean_difference": 0.133, "mean_absolute_difference_as_percent_of_the_mean_size": 7.6, "mean_absolute_difference_in_changes_between_members_as_percent_of_their_mean_size": null}, "HSE06, relaxed against r²SCAN": {"on_each_member's_sign": {"agree": 2, "disagree": 0}, "on_each_pair's_order": {"agree": 0, "disagree": 0, "too_close_to_tell": 1}, "mean_difference": 0.06, "mean_absolute_difference_as_percent_of_the_mean_size": 3.4, "mean_absolute_difference_in_changes_between_members_as_percent_of_their_mean_size": null}}}, {"quantity": "the mean over sites of log10 of the rate per second of the lowest hop found at charge 0 (N₂ moves to another place), at 400 °C", "methods_and_checks": ["Plane-wave PAW DFT in our DFT code, in periodic amorphous cells of about 72 metal atoms that a learned potential quenched and r²SCAN relaxed. r²SCAN found the structures, and the hybrids are single points there. DD-PBE0 has 1/ε∞ of exact exchange, and HISS is a double range-separated hybrid. Each site is an O that was chosen beside its cell's widest void. \"HSE06, relaxed\" is no single point, but has each structure converged again in HSE06. At each charge DFT relaxed starting structures about the site. Where a first round of those gave a form of the wanted sort, with an even number of electrons, a learned potential proposed more. The lowest form of that sort was taken, which needn't be the lowest in the cell. Where hops were searched, it then settled, step by step, into any lower minimum that it reaches with its charge kept, either over less than 0.2 eV or, if that minimum is no hop away, by a way no higher than its lowest hop. The film wasn't annealed about it. Only whole, neutral N₂ was searched. The first starts lay within about 3.5 Å of the chosen O, and were followed wherever they relaxed to. No dispersion correction was added, which would lower a molecule's energy in the film. Its turning and rattling are treated as harmonic vibrations, which is crude in a wide void. A hop moves the defect by over 1.5 Å, or changes which anions are bonded to each other. It keeps its charge all the way, and in r²SCAN has a barrier back of at least 0.15 eV. Ways on which the charge leaves for a band weren't aimed at, and don't count. A hop may only cross the void that it's in, and leaving that can take several times as much, so the lowest doesn't show how mobile it is. It starts beside its cell's widest void, so the barriers to leaving that are probably higher than those between narrower places. A hop's barrier is r²SCAN's highest saddle over the start, with no zero-point energy or correction for images. Where it has several, those within 0.1 eV of that one were tested too, and some lower ones, as where its prefactor is large. Its rate adds the waiting time over any of them that lengthens the wait by a quarter or more in some method. An untested one may still be the slowest. A rate is along that one way, and counts no time in any minimum but the start. A hop's end may fall further. A single hop may be undone, so these aren't the activation energies of diffusion. A hop is a site's lowest of its sort in r²SCAN, even where the defect would sooner ionise. A site has no value where none of that sort was converged, and may have none where its search suggests a lower one, so those that have one needn't be typical. Nor has it one in a method in which the hop is shallow, with a filled level at its start or a counted saddle over the conduction edge or within 0.3 eV of it. Of a site's hops that end with the same sort of bonds among anions, only the lowest counts, and none does where a lower way was left unjoined. Rates are from harmonic transition-state theory with quantum modes and no thermal expansion, times Skodje and Truhlar's tunnelling factor for a parabolic barrier. A prefactor is one saddle's rate divided by exp(−barrier/kT), so it includes the zero-point energy, which the barrier leaves out. Every method's rate has r²SCAN's prefactor, in which any other mode within 15 cm⁻¹ of zero counts as 15. Two sites that lead to one form and hop count once. The methods share their sites, so they can agree on a difference that is only the sites' scatter. At 14 sites of seven such defects in two compositions, r²SCAN's search was repeated with about twice the starts and paths. Two, of F and Cl in an O's place, found lower starts and hadn't ended. Of the others' 14 lowest barriers, eight stayed within 0.05 eV, and six fell, by 3 to 23%, so a lower hop is often missed. Converged again in cells four times as large, in r²SCAN at the lower cutoff, 13 barriers moved by 0.06 eV (root mean square; 4% of their mean), and one of them by about 20%. Another, which moves 26 atoms, didn't converge there. At the same structures, 94 r²SCAN barriers, none of them O₂'s, differed in VASP by 0.05 eV (root mean square; 4% of their mean), and the oxide ion's by 9%. Against the RPA at the same structures, 131 barriers of F, Cl, N₂ and the oxide ion differed by 8% in r²SCAN, 4% in HSE06, 5% in DD-PBE0 and 14% in HISS (root mean squares, over their mean of 1.3 eV). These defects' prefactors weren't tested, and nor was the harmonic approximation. We know of no measured barrier or rate that is surely this defect's, so these values are unchecked."], "members": [{"member": "In:Ga:Zn = 1:0:2, cooled at 10 K/ps", "note": "Over 7 of 7 sites, with a standard error of about 2.11.", "r²SCAN": 0.7, "HSE06": 0.5, "DD-PBE0": 0.5, "HISS": -0.1, "HSE06, relaxed": 0.5}, {"member": "In:Ga:Zn = 1:1:2, cooled at 30 K/ps", "note": "Over 8 of 8 sites, with a standard error of about 1.70.", "r²SCAN": -1.3, "HSE06": -2.1, "DD-PBE0": -2.1, "HISS": -2.6, "HSE06, relaxed": -2.0}, {"member": "In:Ga:Zn = 1:3:2, cooled at 10 K/ps", "note": "Over 6 of 8 sites, with a standard error of about 2.68. Those that have it needn't be typical.", "r²SCAN": -1.5, "HSE06": -2.0, "DD-PBE0": -2.0, "HISS": -2.5, "HSE06, relaxed": -2.0}], "agreement": {"margin": 3.79, "all methods": {"on_each_member's_sign": {"agree": 0, "disagree": 0, "too_close_to_tell": 3}, "on_each_pair's_order": {"agree": 0, "disagree": 0, "too_close_to_tell": 3}}, "HSE06 against r²SCAN": {"on_each_member's_sign": {"agree": 0, "disagree": 0, "too_close_to_tell": 3}, "on_each_pair's_order": {"agree": 0, "disagree": 0, "too_close_to_tell": 3}, "mean_difference": -0.5, "mean_absolute_difference_as_percent_of_the_mean_size": null, "mean_absolute_difference_in_changes_between_members_as_percent_of_their_mean_size": null}, "DD-PBE0 against r²SCAN": {"on_each_member's_sign": {"agree": 0, "disagree": 0, "too_close_to_tell": 3}, "on_each_pair's_order": {"agree": 0, "disagree": 0, "too_close_to_tell": 3}, "mean_difference": -0.5, "mean_absolute_difference_as_percent_of_the_mean_size": null, "mean_absolute_difference_in_changes_between_members_as_percent_of_their_mean_size": null}, "HISS against r²SCAN": {"on_each_member's_sign": {"agree": 0, "disagree": 0, "too_close_to_tell": 3}, "on_each_pair's_order": {"agree": 0, "disagree": 0, "too_close_to_tell": 3}, "mean_difference": -1.03, "mean_absolute_difference_as_percent_of_the_mean_size": null, "mean_absolute_difference_in_changes_between_members_as_percent_of_their_mean_size": null}, "HSE06, relaxed against r²SCAN": {"on_each_member's_sign": {"agree": 0, "disagree": 0, "too_close_to_tell": 3}, "on_each_pair's_order": {"agree": 0, "disagree": 0, "too_close_to_tell": 3}, "mean_difference": -0.467, "mean_absolute_difference_as_percent_of_the_mean_size": null, "mean_absolute_difference_in_changes_between_members_as_percent_of_their_mean_size": null}}}, {"quantity": "the mean over sites of the formation energy at charge 0, in eV", "methods_and_checks": ["Plane-wave PAW DFT in our DFT code, in periodic amorphous cells of about 72 metal atoms that a learned potential quenched and r²SCAN relaxed. r²SCAN found the structures, and the hybrids are single points there. DD-PBE0 has 1/ε∞ of exact exchange, and HISS is a double range-separated hybrid. Each site is an O that was chosen beside its cell's widest void. \"HSE06, relaxed\" is no single point, but has each structure converged again in HSE06. At each charge DFT relaxed starting structures about the site. Where a first round of those gave a form of the wanted sort, with an even number of electrons, a learned potential proposed more. The lowest form of that sort was taken, which needn't be the lowest in the cell. Where hops were searched, it then settled, step by step, into any lower minimum that it reaches with its charge kept, either over less than 0.2 eV or, if that minimum is no hop away, by a way no higher than its lowest hop. The film wasn't annealed about it. Only whole, neutral N₂ was searched. The first starts lay within about 3.5 Å of the chosen O, and were followed wherever they relaxed to. No dispersion correction was added, which would lower a molecule's energy in the film. Its turning and rattling are treated as harmonic vibrations, which is crude in a wide void. A formation energy counts from the free molecule at rest. A site that has no such form, as one that traps nothing, has no value. Two sites that lead to one form count once. The methods share their sites, so they can agree on a difference that is only the sites' scatter. At 30 sites of ten such defects in three compositions, r²SCAN's search was repeated with up to twice the starts and other random shakes. Of their 55 forms, 51 kept their energy within 0.05 eV. The other four differed by 0.3 to 0.5 eV (20 to 35% of r²SCAN's mean gap), two each way, so a search can miss a lower form. In cells four times as large, relaxed again in r²SCAN at the lower cutoff and with no new search, 55 formation energies moved by 0.13 eV, and 39 levels by 0.12 (root mean squares; both about 9% of that gap). Those of charged added O, of two holes and of two trapped electrons moved by up to 0.5. At the same structures, 16 r²SCAN levels differed in VASP by 0.04 eV, and 47 formation energies by 0.08 (root mean squares; 3 and 6% of that gap). No energy or level of this defect in an amorphous film was compared with a measurement, so those and their trends with composition are unchecked."], "members": [{"member": "In:Ga:Zn = 1:0:2, cooled at 10 K/ps", "note": "Over 7 of 7 sites, with a standard error of about 0.19. Hops were searched at 6 sites, which lets a form settle lower.", "r²SCAN": 1.28, "HSE06": 1.7, "DD-PBE0": 1.68, "HISS": 1.53, "HSE06, relaxed": 1.7}, {"member": "In:Ga:Zn = 1:1:2, cooled at 30 K/ps", "note": "Over 8 of 8 sites, with a standard error of about 0.16. Hops were searched at 8 sites, which lets a form settle lower.", "r²SCAN": 0.73, "HSE06": 1.08, "DD-PBE0": 1.04, "HISS": 0.94, "HSE06, relaxed": 1.08}, {"member": "In:Ga:Zn = 1:3:2, cooled at 10 K/ps", "note": "Over 8 of 8 sites, with a standard error of about 0.11. Hops were searched at 8 sites, which lets a form settle lower.", "r²SCAN": 0.92, "HSE06": 1.31, "DD-PBE0": 1.27, "HISS": 1.19, "HSE06, relaxed": 1.31}], "agreement": {"margin": 0.26, "all methods": {"on_each_member's_sign": {"agree": 3, "disagree": 0}, "on_each_pair's_order": {"agree": 2, "disagree": 0, "too_close_to_tell": 1}}, "HSE06 against r²SCAN": {"on_each_member's_sign": {"agree": 3, "disagree": 0}, "on_each_pair's_order": {"agree": 2, "disagree": 0, "too_close_to_tell": 1}, "mean_difference": 0.387, "mean_absolute_difference_as_percent_of_the_mean_size": 39.6, "mean_absolute_difference_in_changes_between_members_as_percent_of_their_mean_size": 12.7}, "DD-PBE0 against r²SCAN": {"on_each_member's_sign": {"agree": 3, "disagree": 0}, "on_each_pair's_order": {"agree": 2, "disagree": 0, "too_close_to_tell": 1}, "mean_difference": 0.353, "mean_absolute_difference_as_percent_of_the_mean_size": 36.2, "mean_absolute_difference_in_changes_between_members_as_percent_of_their_mean_size": 16.4}, "HISS against r²SCAN": {"on_each_member's_sign": {"agree": 3, "disagree": 0}, "on_each_pair's_order": {"agree": 2, "disagree": 0, "too_close_to_tell": 1}, "mean_difference": 0.243, "mean_absolute_difference_as_percent_of_the_mean_size": 24.9, "mean_absolute_difference_in_changes_between_members_as_percent_of_their_mean_size": 10.9}, "HSE06, relaxed against r²SCAN": {"on_each_member's_sign": {"agree": 3, "disagree": 0}, "on_each_pair's_order": {"agree": 2, "disagree": 0, "too_close_to_tell": 1}, "mean_difference": 0.387, "mean_absolute_difference_as_percent_of_the_mean_size": 39.6, "mean_absolute_difference_in_changes_between_members_as_percent_of_their_mean_size": 12.7}}}]}